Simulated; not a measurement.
{"material": "amorphous Si₆₆Al₂₆Ta₈ oxynitride with 35% N", "family": "silicate, aluminate and oxynitride glasses", "design": {"Al": 26, "Mg": 0, "Sr": 0, "La": 0, "Y": 0, "Sc": 0, "Ta": 8, "Ti": 0, "nitrogen": 35}, "nominal_atomic_percent": {"Si": 25.14, "Al": 9.9, "Ta": 3.05, "O": 40.24, "N": 21.67}, "method": "One small cell of this glass, which a learned potential quenched from the melt. r²SCAN in the DFT code relaxed the atoms without spin, in a cell whose volume the potential had set, and HSE06 was run on the result. A gap lies between a cell's highest filled and lowest empty levels at Γ, so tail and defect states count. The formation energy is from the elements' crystals and O₂ and N₂ molecules, with no correction. The quench is many orders of magnitude faster than any real melt's, and the glass has no hydrogen or pores, so a deposited film may be denser or lighter. This composition may crystallise, unmix or lose nitrogen when it is really melted.", "check_against_measurements": "None of these values has been checked against measurements.", "atoms_in_the_cell": {"Al": 8, "N": 17, "O": 32, "Si": 19, "Ta": 3}, "shows_crystalline_order": false, "formation_energy_ev_per_atom": -2.226, "r2scan_gap_ev": 3.445, "hse06_gap_ev": 4.413, "relaxation": {"converged": true, "steps": 7, "energy_change_ev": -0.214, "largest_force_left_ev_per_angstrom": 0.047}, "structure_from_the_learned_potential": {"cubic_cell_side_angstrom": 10.012, "positions_angstrom": {"Al": [[9.521, 0.231, 6.273], [7.137, 7.929, 5.019], [5.105, 1.436, 0.434], [7.752, 1.9, 4.173], [4.896, 2.123, 3.355], [1.847, 0.107, 2.87], [9.506, 6.197, 6.403], [1.694, 6.175, 8.721]], "N": [[0.915, 4.179, 2.475], [4.029, 0.256, 6.601], [6.95, 1.087, 0.019], [3.16, 9.793, 4.094], [5.507, 5.455, 2.715], [3.529, 3.357, 3.426], [9.091, 4.371, 6.471], [8.905, 0.11, 8.03], [2.189, 9.206, 1.355], [7.652, 7.912, 3.185], [6.005, 1.922, 4.828], [3.277, 4.832, 1.058], [8.065, 0.756, 2.762], [9.708, 8.226, 0.353], [4.267, 9.864, 9.501], [0.045, 6.669, 8.072], [8.601, 5.535, 1.766]], "O": [[0.893, 6.232, 5.341], [6.273, 0.367, 7.378], [1.196, 0.174, 5.928], [5.267, 7.95, 7.654], [5.417, 2.941, 1.809], [5.769, 9.363, 4.761], [0.245, 9.019, 2.983], [8.5, 9.4, 5.028], [2.672, 8.035, 6.047], [3.457, 5.74, 6.483], [3.199, 6.296, 4.034], [6.416, 4.742, 6.807], [9.012, 1.81, 5.505], [4.866, 5.289, 8.866], [8.706, 3.511, 3.849], [7.182, 7.145, 0.155], [7.54, 2.534, 7.776], [4.845, 7.932, 2.805], [0.777, 5.52, 0.179], [1.478, 9.786, 8.885], [9.625, 0.824, 0.485], [2.71, 7.517, 9.258], [4.929, 0.59, 2.356], [1.201, 3.329, 4.989], [2.427, 4.585, 8.536], [5.599, 6.821, 5.11], [8.016, 4.907, 8.887], [8.019, 7.031, 6.152], [1.309, 1.687, 3.003], [4.241, 2.737, 9.549], [8.556, 2.962, 1.351], [1.414, 6.793, 2.179]], "Si": [[0.858, 8.187, 1.596], [4.806, 9.506, 7.964], [4.747, 6.565, 3.735], [3.696, 4.246, 9.448], [7.777, 4.107, 7.494], [4.402, 4.222, 2.193], [8.635, 9.294, 3.356], [4.645, 9.396, 3.424], [2.436, 6.555, 5.459], [9.924, 9.684, 9.367], [5.508, 0.671, 5.824], [8.237, 1.373, 1.157], [9.64, 3.344, 5.315], [2.726, 9.091, 9.76], [1.845, 3.119, 3.475], [9.226, 4.058, 2.305], [2.676, 9.627, 5.731], [7.515, 1.053, 8.417], [1.69, 5.331, 1.526]], "Ta": [[5.161, 6.097, 7.181], [9.009, 6.384, 9.652], [7.056, 6.578, 1.931]]}}, "structure_relaxed_by_dft": {"cubic_cell_side_angstrom": 10.012, "positions_angstrom": {"Al": [[9.555, 0.257, 6.277], [7.114, 7.901, 5.009], [5.148, 1.461, 0.391], [7.767, 1.858, 4.172], [4.865, 2.082, 3.361], [1.855, 0.111, 2.882], [9.467, 6.221, 6.435], [1.705, 6.179, 8.718]], "N": [[0.887, 4.166, 2.481], [4.05, 0.263, 6.618], [6.991, 1.099, 0.017], [3.212, 9.858, 4.102], [5.453, 5.434, 2.682], [3.486, 3.31, 3.412], [9.033, 4.405, 6.458], [8.946, 0.137, 8.03], [2.213, 9.225, 1.361], [7.686, 7.89, 3.205], [6.02, 1.912, 4.814], [3.237, 4.757, 1.027], [8.12, 0.738, 2.758], [9.77, 8.222, 0.32], [4.281, 9.886, 9.506], [0.056, 6.67, 8.081], [8.551, 5.509, 1.738]], "O": [[0.884, 6.255, 5.394], [6.291, 0.38, 7.391], [1.222, 0.214, 5.911], [5.293, 7.972, 7.661], [5.373, 2.908, 1.803], [5.797, 9.344, 4.79], [0.288, 8.994, 2.993], [8.551, 9.397, 5.035], [2.665, 8.07, 6.047], [3.462, 5.775, 6.508], [3.167, 6.3, 4.057], [6.338, 4.682, 6.771], [9.0, 1.83, 5.529], [4.809, 5.329, 8.839], [8.68, 3.504, 3.85], [7.2, 7.167, 0.212], [7.546, 2.553, 7.787], [4.86, 7.913, 2.82], [0.744, 5.477, 0.148], [1.515, 9.789, 8.87], [9.658, 0.828, 0.477], [2.716, 7.522, 9.265], [4.991, 0.556, 2.36], [1.164, 3.375, 5.008], [2.403, 4.577, 8.5], [5.573, 6.795, 5.101], [7.925, 4.99, 8.832], [7.961, 7.054, 6.209], [1.259, 1.666, 3.074], [4.297, 2.752, 9.48], [8.549, 2.947, 1.352], [1.428, 6.772, 2.136]], "Si": [[0.887, 8.185, 1.577], [4.837, 9.514, 7.979], [4.719, 6.537, 3.732], [3.67, 4.231, 9.406], [7.716, 4.127, 7.476], [4.357, 4.185, 2.188], [8.674, 9.266, 3.372], [4.685, 9.389, 3.437], [2.424, 6.58, 5.483], [9.973, 9.691, 9.366], [5.521, 0.682, 5.833], [8.281, 1.355, 1.154], [9.609, 3.37, 5.335], [2.749, 9.094, 9.764], [1.799, 3.109, 3.504], [9.2, 4.053, 2.313], [2.703, 9.658, 5.728], [7.559, 1.07, 8.424], [1.66, 5.295, 1.497]], "Ta": [[5.173, 6.109, 7.183], [9.026, 6.37, 9.647], [7.029, 6.576, 1.94]]}}, "run_times": ["a learned potential's quench at 7 K/ps in LAMMPS, 4 melts to a run, 4 runs (399 atoms): 4,236 to 4,315 s each on 4 vCPUs (AMD EPYC).", "a learned potential's quench of 6 small cells in LAMMPS (79 atoms): 242 s on 4 vCPUs (AMD EPYC).", "r²SCAN relaxation, 6 runs (76 to 82 atoms): 21 to 52 s each on 16 vCPUs (AMD EPYC, Intel Xeon).", "r²SCAN single point, 6 runs (76 to 82 atoms): 8 to 11 s each on 16 vCPUs (AMD EPYC, Intel Xeon).", "HSE06 single point, 6 runs (76 to 82 atoms): 16 to 31 s each on 16 vCPUs (AMD EPYC, Intel Xeon)."]}